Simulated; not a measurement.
{"material": "Pnma GeS(100) on P2₁/c CaTiSiO₅(100)", "family": "junctions of semiconductors and insulators", "design": {"substrate": "CaTiSiO5", "film": "GeS", "fit": 1}, "method": "One abrupt interface between two stoichiometric slabs in vacuum, at 0 K, with the film strained to the substrate. Indices are on the axes of each space group's standard setting. Each crystal was relaxed beforehand in r²SCAN+rVV10 in VASP. The learned potential PET-MAD ranked its faces and endings, and with D3 chose the arrangement, and but for magnetic metals and some other magnets set the film's thinning and inner displacements and each slab's far face, which DFT holds as they are. r²SCAN+rVV10 in our DFT code (PAW, 480 eV, dipole correction) relaxed up to 6 Å on each side of the interface, and the same atoms of each slab alone, for up to three pairs of endings. The values are those of the pair with the highest work of separation less the cost of its two cuts, which is the potential's less what the bare slabs gain in DFT. Band edges are those of the unstrained bulk crystals in HSE06, plus any spin–orbit shift from r²SCAN in VASP, lined up by the atoms' potentials in each slab's middle, and followed to the interface along any field there.", "check_against_measurements": {"summary": "The valence offsets were compared with published measurements on 103 pairs, whatever face was measured, and the conduction offsets on 40, many of them derived from measured gaps. They were 0.91 and 0.93 eV off (root mean square). Half of the valence offsets were within 0.38 eV, but 19 missed by over 1 eV, and the worst by 3.9 eV. Sorted afterwards, those with a face that is said to be made neutral by a partly filled plane, or with a warning of a field, did no better than predicting no change, and those with a gap of over 6 eV were about 1.2 eV off. The work and the dipole are unchecked. About a fifth of the library was added after this comparison: most of its magnets, ordered alloys and semimetals, every crystal of over 24 atoms, and those with Pr, Nd or a noble gas.", "properties": {"valence offset": {"bar": "missed, with a mean error in a change of 0.92 eV, against a bar of 0.35 and 1.76 for predicting no change", "least_change_taken_as_resolved": "0.95 eV"}, "conduction offset": {"bar": "missed, with a mean error in a change of 0.70 eV, against a bar of 0.35 and 1.42 for predicting no change", "least_change_taken_as_resolved": "0.95 eV"}}}, "warnings": ["Only those faces of CaTiSiO₅ that have small cells were tried, so it may have one of lower energy.", "Nothing tests how far the two crystals would react in time, or whether this interface could be grown. Other faces, endings or oxygen contents can give very different values."], "substrate": {"formula": "CaTiSiO5", "space_group": "P2_1/c", "lattice_lengths_A": [6.542, 8.702, 7.012], "face": "(100)", "cells_in_the_ending": 1, "outer_planes_before_relaxing": "O₂, O₂ at 0.5 Å, Ca₂Ti₂Si₂O₂ at 1.1 Å, O₂ at 1.7 Å", "on_the_relaxed_bare_face": "each element's outermost atom lies at a depth of 0.0 Å for O, 0.7 Å for Ca, 1.0 Å for Si and 1.0 Å for Ti", "hse06_gap_eV": 4.74, "r2scan_rvv10_gap_without_spin_orbit_coupling_eV": 3.5, "spin_orbit_coupling_included": false, "bare_ionisation_energy_eV": 8.19, "bare_electron_affinity_eV": 3.45}, "film": {"formula": "GeS", "space_group": "Pnma", "lattice_lengths_A": [10.519, 3.602, 4.409], "face": "(100)", "cells_in_the_ending": 1, "outer_planes_before_relaxing": "GeS, GeS at 2.5 Å", "on_the_relaxed_bare_face": "each element's outermost atom lies at a depth of 0.0 Å for Ge and 0.3 Å for S", "note": "The lattice lengths are the unstrained crystal's, and the bare levels the strained film's.", "hse06_gap_eV": 1.69, "r2scan_rvv10_gap_without_spin_orbit_coupling_eV": 1.3, "spin_orbit_coupling_included": true, "bare_ionisation_energy_eV": 5.11, "bare_electron_affinity_eV": 3.42}, "fit": "4 cells of GeS(100) on 1 of CaTiSiO₅(100), with [010] along [001], in 61.0 Å² and 208 atoms; the film is strained by −1.3% and −2.7% in the plane and +1.0% along its normal", "values": {"valence_offset_eV": 3.58, "conduction_offset_eV": 0.53, "work_of_separation_J_per_m2": 0.45, "shortest_distance_across_A": 2.16, "interface_dipole_eV": 0.5, "alignment": "staggered (type II), with the lower conduction edge in CaTiSiO₅ and the higher valence edge in GeS"}, "standard_errors": {}, "definitions": {"valence_offset_eV": "The film's valence edge less the substrate's.", "conduction_offset_eV": "The film's conduction edge less the substrate's.", "work_of_separation_J_per_m2": "The energy to part the interface into two relaxed slabs, with the film still strained.", "shortest_distance_across_A": "The shortest distance between an atom of the substrate and one of the film.", "interface_dipole_eV": "How far joining raises the film's levels against the substrate's, from where a common vacuum level puts them."}, "search": ["the learned potential PET-MAD, with D3's dispersion, relaxed 32 placings of 2 pairs of endings, and has a work of separation of 0.49 J/m² for this one", "CaTiSiO₅ ends, before relaxing and in one cell of its face, in O₂, O₂ at 0.5 Å, Ca₂Ti₂Si₂O₂ at 1.1 Å, O₂ at 1.7 Å", "GeS ends, before relaxing and in one cell of its face, in GeS, GeS at 2.5 Å"], "other_endings": ["in the same DFT with CaTiSiO₅ ending in another arrangement of the same planes, which ranks 0.00 J/m² behind: valence offset +3.58 eV, conduction offset +0.53 eV, dipole +0.49 eV and work of separation 0.45 J/m², with a bare ionisation energy of 8.20 eV for CaTiSiO₅ and Ge–O nearest across (its joined cell's furthest atom, of Ca, moved 0.63 Å)", "another pair of endings ties with the first, in this ranking or in the potential's alone, so its values could have come first"], "bonding": "shortest distance across 2.16 Å (Ge–O, the film's atom first); contacts within 1.17 times their covalent radii and 0.7 Å of both atoms' shortest: Ge–O 1.6 per nm² at 2.16 Å, Ge–Ca 3.3 per nm² at 3.24–3.39 Å", "structure": {"cell_A": [[7.012, 0.0, 0.0], [0.0, 8.702, 0.0], [0.0, 0.0, 64.0]], "symbols": "O O O O O O Ca Ca Ti Ti Si Si O O O O O O O O Si Si Ti Ti Ca Ca O O O O O O O O O O O O Ca Ca Ti Ti Si Si O O O O O O O O Si Si Ca Ca Ti Ti O O O O O O O O O O O O Ca Ca Ti Ti Si Si O O O O O O O O Si Si Ca Ca Ti Ti O O O O O O O O O O O O Ca Ca Ti Ti Si Si O O O O O O O O Si Si Ca Ca Ti Ti O O O O O O Ge S S Ge Ge S S Ge Ge S S Ge Ge S S Ge Ge S S Ge Ge S S Ge Ge S S Ge Ge S S Ge Ge S S Ge Ge S S Ge Ge S S Ge Ge S S Ge Ge S S Ge Ge S S Ge Ge S S Ge Ge S S Ge Ge S S Ge Ge S S Ge Ge S S Ge Ge S S Ge", "substrate_atoms": 128, "positions_from_the_learned_potential_A": [[3.71, 2.79, 7.32], [0.2, 1.56, 7.32], [2.37, 8.45, 7.76], [5.87, 4.6, 7.75], [4.67, 7.09, 7.86], [1.17, 5.97, 7.86], [1.31, 3.52, 8.03], [4.82, 0.83, 8.03], [2.82, 6.72, 8.37], [6.33, 6.34, 8.37], [4.53, 3.77, 8.27], [1.03, 0.58, 8.27], [6.96, 8.19, 8.87], [3.45, 4.87, 8.86], [5.18, 2.78, 9.43], [1.67, 1.57, 9.42], [6.14, 5.95, 10.16], [2.63, 7.11, 10.16], [4.49, 0.31, 10.59], [0.98, 4.04, 10.59], [6.8, 4.91, 11.27], [3.29, 8.15, 11.27], [1.52, 2.19, 11.21], [5.03, 2.16, 11.22], [3.28, 5.02, 11.27], [6.79, 8.03, 11.27], [6.76, 1.56, 11.3], [3.25, 2.79, 11.3], [2.07, 0.33, 11.87], [5.58, 4.02, 11.88], [0.41, 5.95, 12.35], [3.92, 7.1, 12.35], [1.29, 2.75, 13.14], [4.8, 1.6, 13.14], [6.66, 8.37, 13.63], [3.15, 4.68, 13.63], [1.95, 7.15, 14.24], [5.46, 5.91, 14.24], [5.47, 3.65, 14.24], [1.97, 0.7, 14.24], [0.2, 6.53, 14.24], [3.71, 6.52, 14.24], [1.95, 3.76, 14.25], [5.46, 0.59, 14.25], [4.26, 8.37, 14.87], [0.75, 4.68, 14.87], [2.6, 2.75, 15.36], [6.11, 1.6, 15.36], [3.49, 5.95, 16.13], [6.99, 7.1, 16.13], [1.84, 0.33, 16.62], [5.34, 4.02, 16.62], [4.14, 4.95, 17.24], [0.64, 8.11, 17.24], [0.62, 5.05, 17.24], [4.13, 8.0, 17.24], [5.89, 2.17, 17.24], [2.38, 2.18, 17.24], [4.14, 1.56, 17.25], [0.63, 2.79, 17.25], [6.45, 0.33, 17.86], [2.94, 4.02, 17.86], [4.8, 5.95, 18.35], [1.3, 7.1, 18.35], [5.68, 2.75, 19.14], [2.17, 1.6, 19.14], [4.03, 8.37, 19.62], [0.53, 4.68, 19.62], [6.34, 7.15, 20.23], [2.84, 5.91, 20.23], [2.85, 3.65, 20.24], [6.36, 0.7, 20.24], [4.6, 6.53, 20.24], [1.09, 6.52, 20.24], [6.34, 3.76, 20.24], [2.83, 0.59, 20.24], [1.64, 8.37, 20.86], [5.14, 4.68, 20.86], [6.99, 2.75, 21.35], [3.49, 1.6, 21.35], [0.87, 5.95, 22.13], [4.37, 7.1, 22.13], [6.23, 0.33, 22.62], [2.72, 4.02, 22.62], [1.52, 4.95, 23.23], [5.03, 8.11, 23.23], [5.01, 5.05, 23.24], [1.51, 8.0, 23.24], [3.27, 2.17, 23.24], [6.77, 2.18, 23.24], [1.52, 1.56, 23.24], [5.02, 2.79, 23.24], [3.83, 0.33, 23.85], [0.32, 4.02, 23.85], [2.18, 5.95, 24.34], [5.69, 7.1, 24.34], [3.04, 2.73, 25.17], [6.53, 1.61, 25.16], [1.4, 8.38, 25.64], [4.91, 4.66, 25.65], [3.72, 7.16, 26.17], [0.21, 5.93, 26.24], [0.22, 3.69, 26.18], [3.71, 0.68, 26.21], [1.97, 6.5, 26.24], [5.45, 6.53, 26.24], [3.67, 3.78, 26.23], [0.18, 0.57, 26.21], [6.01, 8.4, 26.91], [2.48, 4.66, 26.89], [4.31, 2.74, 27.37], [0.85, 1.62, 27.31], [5.23, 5.97, 28.07], [1.87, 7.08, 28.09], [3.59, 0.44, 28.72], [0.02, 3.89, 28.6], [5.92, 4.98, 29.18], [2.4, 8.13, 29.21], [2.05, 5.13, 29.53], [5.87, 7.98, 29.32], [0.65, 2.05, 29.1], [4.17, 2.38, 29.17], [5.85, 1.67, 29.6], [2.31, 2.73, 29.61], [1.06, 0.27, 29.66], [4.61, 4.12, 29.74], [6.76, 5.97, 30.11], [2.96, 7.16, 30.39], [1.02, 1.53, 56.68], [6.28, 8.63, 56.36], [1.02, 2.09, 54.32], [6.27, 3.7, 54.01], [1.02, 0.3, 51.27], [6.28, 1.91, 50.99], [1.02, 4.09, 48.89], [6.28, 2.48, 48.6], [1.02, 1.46, 45.96], [6.28, 8.55, 45.66], [1.02, 2.02, 43.58], [6.27, 3.63, 43.28], [1.02, 0.3, 40.65], [6.28, 1.91, 40.36], [1.02, 4.09, 38.26], [6.28, 2.48, 37.97], [1.01, 1.39, 35.22], [6.24, 8.49, 34.87], [0.99, 1.97, 32.83], [6.28, 3.64, 32.57], [1.02, 5.89, 56.68], [6.28, 4.28, 56.36], [1.02, 6.44, 54.32], [6.27, 8.05, 54.01], [1.02, 4.65, 51.27], [6.28, 6.26, 50.99], [1.02, 8.44, 48.89], [6.28, 6.83, 48.6], [1.02, 5.81, 45.96], [6.28, 4.2, 45.66], [1.02, 6.37, 43.58], [6.27, 7.98, 43.28], [1.02, 4.65, 40.65], [6.28, 6.26, 40.36], [1.02, 8.44, 38.26], [6.28, 6.83, 37.97], [1.03, 5.82, 35.22], [6.28, 4.2, 34.94], [1.04, 6.36, 32.85], [6.27, 7.86, 32.56], [4.52, 1.53, 56.68], [2.77, 8.63, 56.36], [4.52, 2.09, 54.32], [2.77, 3.7, 54.01], [4.52, 0.3, 51.27], [2.77, 1.91, 50.99], [4.52, 4.09, 48.89], [2.77, 2.48, 48.6], [4.53, 1.46, 45.96], [2.77, 8.55, 45.66], [4.52, 2.02, 43.58], [2.77, 3.63, 43.28], [4.52, 0.3, 40.65], [2.77, 1.91, 40.36], [4.52, 4.09, 38.26], [2.77, 2.48, 37.97], [4.48, 1.41, 35.2], [2.76, 8.55, 35.08], [4.48, 2.06, 32.76], [2.71, 3.62, 32.59], [4.52, 5.89, 56.68], [2.77, 4.28, 56.36], [4.52, 6.44, 54.32], [2.77, 8.05, 54.01], [4.52, 4.65, 51.27], [2.77, 6.26, 50.99], [4.52, 8.44, 48.89], [2.77, 6.83, 48.6], [4.53, 5.81, 45.96], [2.77, 4.2, 45.66], [4.52, 6.37, 43.58], [2.77, 7.98, 43.28], [4.52, 4.65, 40.65], [2.77, 6.26, 40.36], [4.52, 8.44, 38.26], [2.77, 6.83, 37.97], [4.5, 5.8, 35.2], [2.75, 4.16, 34.93], [4.53, 6.26, 32.84], [2.84, 7.9, 32.28]], "relaxed_positions_A": [[3.71, 2.79, 7.32], [0.2, 1.56, 7.32], [2.37, 8.45, 7.76], [5.87, 4.6, 7.75], [4.67, 7.09, 7.86], [1.17, 5.97, 7.86], [1.31, 3.52, 8.03], [4.82, 0.83, 8.03], [2.82, 6.72, 8.37], [6.33, 6.34, 8.37], [4.53, 3.77, 8.27], [1.03, 0.58, 8.27], [6.96, 8.19, 8.87], [3.45, 4.87, 8.86], [5.18, 2.78, 9.43], [1.67, 1.57, 9.42], [6.14, 5.95, 10.16], [2.63, 7.11, 10.16], [4.49, 0.31, 10.59], [0.98, 4.04, 10.59], [6.8, 4.91, 11.27], [3.29, 8.15, 11.27], [1.52, 2.19, 11.21], [5.03, 2.16, 11.22], [3.28, 5.02, 11.27], [6.79, 8.03, 11.27], [6.76, 1.56, 11.3], [3.25, 2.79, 11.3], [2.07, 0.33, 11.87], [5.58, 4.02, 11.88], [0.41, 5.95, 12.35], [3.92, 7.1, 12.35], [1.29, 2.75, 13.14], [4.8, 1.6, 13.14], [6.66, 8.37, 13.63], [3.15, 4.68, 13.63], [1.95, 7.15, 14.24], [5.46, 5.91, 14.24], [5.47, 3.65, 14.24], [1.97, 0.7, 14.24], [0.2, 6.53, 14.24], [3.71, 6.52, 14.24], [1.95, 3.76, 14.25], [5.46, 0.59, 14.25], [4.26, 8.37, 14.87], [0.75, 4.68, 14.87], [2.6, 2.75, 15.36], [6.11, 1.6, 15.36], [3.49, 5.95, 16.13], [6.99, 7.1, 16.13], [1.84, 0.33, 16.62], [5.34, 4.02, 16.62], [4.14, 4.95, 17.24], [0.64, 8.11, 17.24], [0.62, 5.05, 17.24], [4.13, 8.0, 17.24], [5.89, 2.17, 17.24], [2.38, 2.18, 17.24], [4.14, 1.56, 17.25], [0.63, 2.79, 17.25], [6.45, 0.33, 17.86], [2.94, 4.02, 17.86], [4.8, 5.95, 18.35], [1.3, 7.1, 18.35], [5.68, 2.75, 19.14], [2.17, 1.6, 19.14], [4.03, 8.37, 19.62], [0.53, 4.68, 19.62], [6.34, 7.15, 20.23], [2.84, 5.91, 20.23], [2.85, 3.65, 20.24], [6.36, 0.7, 20.24], [4.6, 6.53, 20.24], [1.09, 6.52, 20.24], [6.34, 3.76, 20.24], [2.83, 0.59, 20.24], [1.64, 8.37, 20.86], [5.14, 4.68, 20.86], [6.99, 2.75, 21.35], [3.49, 1.6, 21.35], [0.87, 5.95, 22.13], [4.37, 7.1, 22.13], [6.23, 0.33, 22.62], [2.72, 4.02, 22.62], [1.52, 4.95, 23.23], [5.03, 8.11, 23.23], [5.01, 5.05, 23.24], [1.51, 8.0, 23.24], [3.27, 2.17, 23.24], [6.77, 2.18, 23.24], [1.52, 1.56, 23.24], [5.02, 2.79, 23.24], [3.83, 0.33, 23.85], [0.32, 4.02, 23.85], [2.18, 5.95, 24.34], [5.69, 7.1, 24.34], [3.06, 2.73, 25.14], [6.54, 1.61, 25.13], [1.39, 8.38, 25.63], [4.9, 4.67, 25.62], [3.71, 7.16, 26.17], [0.2, 5.93, 26.22], [0.2, 3.69, 26.21], [3.68, 0.68, 26.24], [1.96, 6.49, 26.27], [5.44, 6.54, 26.26], [3.67, 3.78, 26.22], [0.17, 0.58, 26.21], [6.0, 8.41, 26.9], [2.46, 4.65, 26.86], [4.29, 2.75, 27.36], [0.82, 1.64, 27.32], [5.23, 5.97, 28.06], [1.86, 7.07, 28.09], [3.56, 0.45, 28.7], [0.0, 3.9, 28.62], [5.9, 4.98, 29.19], [2.39, 8.12, 29.22], [2.0, 5.16, 29.65], [5.8, 7.99, 29.36], [0.61, 2.04, 29.12], [4.12, 2.39, 29.18], [5.82, 1.67, 29.58], [2.29, 2.74, 29.61], [1.04, 0.27, 29.65], [4.59, 4.12, 29.73], [6.73, 5.99, 30.11], [2.99, 7.16, 30.37], [1.01, 1.58, 56.61], [6.27, 8.67, 56.29], [1.01, 2.13, 54.25], [6.27, 3.74, 53.94], [1.01, 0.34, 51.2], [6.27, 1.95, 50.91], [1.01, 4.13, 48.81], [6.27, 2.52, 48.52], [1.01, 1.5, 45.88], [6.27, 8.59, 45.59], [1.01, 2.06, 43.5], [6.27, 3.67, 43.21], [1.01, 0.34, 40.57], [6.27, 1.95, 40.29], [1.01, 4.13, 38.19], [6.27, 2.52, 37.9], [1.03, 1.37, 35.21], [6.26, 8.48, 34.85], [1.0, 1.95, 32.81], [6.3, 3.62, 32.54], [1.01, 5.93, 56.61], [6.27, 4.32, 56.29], [1.01, 6.48, 54.25], [6.27, 8.09, 53.94], [1.01, 4.69, 51.2], [6.27, 6.3, 50.91], [1.01, 8.48, 48.81], [6.27, 6.87, 48.52], [1.01, 5.85, 45.88], [6.27, 4.24, 45.59], [1.01, 6.41, 43.5], [6.27, 8.02, 43.21], [1.01, 4.69, 40.57], [6.27, 6.3, 40.29], [1.01, 8.48, 38.19], [6.27, 6.87, 37.9], [1.03, 5.79, 35.23], [6.29, 4.17, 34.9], [1.06, 6.35, 32.86], [6.28, 7.84, 32.56], [4.52, 1.58, 56.61], [2.76, 8.67, 56.29], [4.52, 2.13, 54.25], [2.76, 3.74, 53.94], [4.51, 0.34, 51.2], [2.76, 1.95, 50.91], [4.52, 4.13, 48.81], [2.76, 2.52, 48.52], [4.52, 1.5, 45.88], [2.76, 8.59, 45.59], [4.52, 2.06, 43.5], [2.76, 3.67, 43.21], [4.51, 0.34, 40.57], [2.76, 1.95, 40.29], [4.52, 4.13, 38.19], [2.76, 2.52, 37.9], [4.49, 1.4, 35.17], [2.78, 8.52, 35.02], [4.49, 2.06, 32.72], [2.71, 3.6, 32.58], [4.52, 5.93, 56.61], [2.76, 4.32, 56.29], [4.52, 6.48, 54.25], [2.76, 8.09, 53.94], [4.51, 4.69, 51.2], [2.76, 6.3, 50.91], [4.52, 8.48, 48.81], [2.76, 6.87, 48.52], [4.52, 5.85, 45.88], [2.76, 4.24, 45.59], [4.52, 6.41, 43.5], [2.76, 8.02, 43.21], [4.51, 4.69, 40.57], [2.76, 6.3, 40.29], [4.52, 8.48, 38.19], [2.76, 6.87, 37.9], [4.52, 5.76, 35.22], [2.76, 4.13, 34.92], [4.54, 6.24, 32.85], [2.85, 7.9, 32.39]], "largest_force_eV_per_A": 0.043}, "run_times": ["structure search with the learned potential PET-MAD and D3 (208 atoms): 771 s on 16 vCPUs (AMD EPYC).", "r²SCAN+rVV10 potentials and edges of a bulk crystal in our DFT code, 2 runs (8 to 32 atoms): 6 to 12 s each on 16 vCPUs (AMD EPYC, Intel Xeon).", "HSE06 band edges of a bulk crystal in our DFT code (32 atoms): 13 s on 60 vCPUs (AMD EPYC).", "HSE06 band edges of a bulk crystal in our DFT code (8 atoms): 6 s on 16 vCPUs (AMD EPYC).", "r²SCAN+rVV10 relaxation of a slab in our DFT code, 5 runs (80 to 208 atoms): 70 to 1,003 s each on 16 vCPUs (Intel Xeon).", "r²SCAN+rVV10 single point of a slab in our DFT code, 2 runs (208 atoms): 376 to 454 s each on 60 vCPUs (Intel Xeon).", "r²SCAN+rVV10 single point of a slab in our DFT code, 3 runs (80 to 128 atoms): 133 to 241 s each on 16 vCPUs (Intel Xeon)."]}